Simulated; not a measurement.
{"material": "amorphous Si₅₇Mg₄₃ oxynitride with 33% N", "family": "silicate, aluminate and oxynitride glasses", "design": {"Al": 0, "Mg": 43, "Sr": 0, "La": 0, "Y": 0, "Sc": 0, "Ta": 0, "Ti": 0, "nitrogen": 33}, "nominal_atomic_percent": {"Si": 24.28, "Mg": 18.32, "O": 38.46, "N": 18.94}, "method": "One small cell of this glass, which a learned potential quenched from the melt. r²SCAN in the DFT code relaxed the atoms without spin, in a cell whose volume the potential had set, and HSE06 was run on the result. A gap lies between a cell's highest filled and lowest empty levels at Γ, so tail and defect states count. The formation energy is from the elements' crystals and O₂ and N₂ molecules, with no correction. The quench is many orders of magnitude faster than any real melt's, and the glass has no hydrogen or pores, so a deposited film may be denser or lighter. This composition may crystallise, unmix or lose nitrogen when it is really melted.", "check_against_measurements": "None of these values has been checked against measurements.", "atoms_in_the_cell": {"Mg": 15, "N": 16, "O": 31, "Si": 20}, "shows_crystalline_order": false, "formation_energy_ev_per_atom": -2.253, "r2scan_gap_ev": 3.63, "hse06_gap_ev": 4.555, "relaxation": {"converged": true, "steps": 6, "energy_change_ev": -0.095, "largest_force_left_ev_per_angstrom": 0.037}, "structure_from_the_learned_potential": {"cubic_cell_side_angstrom": 9.968, "positions_angstrom": {"Mg": [[3.833, 1.056, 9.363], [0.708, 3.885, 6.311], [3.337, 8.289, 0.324], [0.792, 6.291, 1.506], [0.268, 7.847, 7.778], [9.3, 8.983, 1.504], [8.006, 1.424, 0.469], [5.696, 5.382, 4.058], [1.344, 3.921, 9.812], [6.753, 8.035, 5.375], [8.085, 5.522, 6.413], [3.559, 5.918, 1.515], [0.592, 1.42, 3.679], [8.129, 0.446, 7.062], [5.822, 8.598, 2.179]], "N": [[5.37, 2.322, 9.037], [1.276, 1.902, 5.665], [6.698, 4.286, 7.591], [7.439, 6.039, 0.431], [3.678, 9.575, 2.496], [8.03, 4.898, 3.013], [4.483, 2.449, 1.619], [5.7, 1.084, 3.868], [0.693, 9.293, 3.523], [8.523, 2.064, 3.501], [7.37, 9.935, 1.825], [5.684, 6.79, 8.422], [9.878, 9.327, 6.314], [2.845, 2.196, 3.435], [8.795, 7.159, 4.956], [9.598, 4.857, 0.467]], "O": [[4.991, 7.232, 1.039], [9.884, 0.79, 0.696], [5.069, 4.8, 0.37], [1.486, 4.689, 7.976], [7.928, 1.816, 8.5], [8.937, 4.069, 5.428], [2.816, 8.036, 4.64], [6.445, 3.546, 4.591], [2.782, 6.37, 9.542], [6.55, 1.732, 6.46], [6.123, 6.117, 5.851], [4.171, 2.459, 5.72], [6.91, 8.906, 7.239], [2.236, 4.382, 1.581], [2.288, 7.412, 2.08], [2.548, 9.755, 6.728], [9.025, 6.27, 7.9], [4.743, 9.249, 9.029], [4.61, 8.263, 6.503], [2.129, 2.171, 9.743], [0.523, 0.992, 8.106], [4.223, 4.772, 3.03], [2.203, 4.263, 5.135], [9.813, 7.607, 9.824], [2.168, 7.185, 7.118], [9.197, 7.182, 2.318], [7.152, 3.301, 0.98], [6.597, 7.167, 3.432], [3.97, 5.207, 7.29], [7.968, 9.612, 4.516], [2.158, 9.62, 9.645]], "Si": [[5.58, 5.478, 7.288], [5.523, 8.416, 7.908], [2.326, 8.667, 3.182], [8.929, 6.225, 9.516], [8.207, 6.625, 3.443], [2.666, 2.745, 5.078], [4.222, 1.17, 2.836], [1.148, 0.889, 9.619], [2.649, 5.811, 8.014], [8.101, 3.555, 4.133], [5.834, 6.252, 0.032], [5.511, 3.195, 0.469], [1.09, 0.551, 6.633], [7.421, 0.745, 3.322], [9.482, 8.746, 4.748], [5.666, 2.192, 5.171], [8.095, 4.674, 1.283], [3.023, 8.303, 6.201], [6.622, 2.65, 7.942], [3.343, 3.529, 2.438]]}}, "structure_relaxed_by_dft": {"cubic_cell_side_angstrom": 9.968, "positions_angstrom": {"Mg": [[3.845, 1.058, 9.386], [0.726, 3.91, 6.28], [3.355, 8.267, 0.293], [0.744, 6.367, 1.496], [0.207, 7.832, 7.739], [9.287, 9.021, 1.495], [7.979, 1.425, 0.431], [5.689, 5.386, 4.071], [1.339, 3.94, 9.824], [6.781, 8.015, 5.391], [8.058, 5.486, 6.43], [3.537, 5.898, 1.51], [0.588, 1.425, 3.69], [8.117, 0.434, 7.035], [5.812, 8.59, 2.18]], "N": [[5.432, 2.259, 9.069], [1.299, 1.908, 5.682], [6.683, 4.267, 7.592], [7.421, 6.048, 0.441], [3.703, 9.563, 2.514], [8.04, 4.916, 3.033], [4.49, 2.44, 1.62], [5.71, 1.102, 3.871], [0.707, 9.295, 3.504], [8.522, 2.058, 3.515], [7.352, 9.942, 1.806], [5.675, 6.781, 8.433], [9.866, 9.338, 6.292], [2.871, 2.199, 3.445], [8.799, 7.15, 4.957], [9.594, 4.897, 0.475]], "O": [[4.971, 7.218, 1.051], [9.879, 0.82, 0.693], [5.061, 4.779, 0.355], [1.474, 4.699, 7.969], [7.984, 1.84, 8.455], [8.936, 4.056, 5.44], [2.814, 8.005, 4.636], [6.454, 3.556, 4.617], [2.77, 6.365, 9.533], [6.533, 1.711, 6.479], [6.136, 6.112, 5.867], [4.182, 2.518, 5.725], [6.914, 8.886, 7.246], [2.25, 4.36, 1.582], [2.282, 7.412, 2.078], [2.556, 9.739, 6.715], [8.976, 6.261, 7.909], [4.749, 9.248, 9.034], [4.62, 8.257, 6.497], [2.114, 2.192, 9.712], [0.55, 0.906, 8.121], [4.237, 4.779, 3.022], [2.199, 4.27, 5.088], [9.784, 7.626, 9.808], [2.161, 7.187, 7.118], [9.156, 7.237, 2.312], [7.173, 3.32, 0.968], [6.595, 7.173, 3.447], [3.961, 5.207, 7.277], [7.967, 9.59, 4.48], [2.201, 9.653, 9.74]], "Si": [[5.574, 5.47, 7.299], [5.519, 8.404, 7.914], [2.338, 8.664, 3.178], [8.904, 6.239, 9.521], [8.205, 6.637, 3.444], [2.675, 2.759, 5.082], [4.232, 1.17, 2.844], [1.161, 0.892, 9.638], [2.641, 5.813, 8.004], [8.102, 3.552, 4.145], [5.816, 6.24, 0.044], [5.529, 3.177, 0.471], [1.103, 0.54, 6.629], [7.412, 0.745, 3.301], [9.49, 8.736, 4.728], [5.67, 2.198, 5.185], [8.088, 4.696, 1.298], [3.032, 8.286, 6.199], [6.638, 2.636, 7.944], [3.367, 3.528, 2.437]]}}, "run_times": ["a learned potential's quench at 7 K/ps in LAMMPS, 4 melts to a run, 4 runs (399 to 402 atoms): 4,493 to 4,900 s each on 4 vCPUs (AMD EPYC).", "a learned potential's quench of 6 small cells in LAMMPS (82 atoms): 234 s on 4 vCPUs (AMD EPYC).", "r²SCAN relaxation, 6 runs (78 to 82 atoms): 14 to 58 s each on 16 vCPUs (AMD EPYC).", "r²SCAN single point, 6 runs (78 to 82 atoms): 9 to 12 s each on 16 vCPUs (AMD EPYC).", "HSE06 single point, 6 runs (78 to 82 atoms): 18 to 26 s each on 16 vCPUs (AMD EPYC)."]}